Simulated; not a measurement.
{"reaction": "Al(CH3CH(CH3)O)(CH3)2 + SiH(OSiH3)3 → AlH(CH3)2 + Si(OSiH3)3(OCH(CH3)2)", "site": "SiH(OSiH3)3 stands for a hydride. The surface is silica.", "what": "Exchange. It breaks Al–O and Si–H, and makes Al–H and Si–O.", "abbreviations": {"CH3CH(CH3)O": "isopropoxide"}, "about": "In area-selective deposition, unwanted growth often starts at a few sites or flaws of the surface that should stay bare. This is one first reaction at such a site, of a precursor, a fragment of one, an inhibitor, a co-reactant or a by-product. The second reactant is a small molecule that stands for one site of a surface, and its other groups only cap the bonds that would go on into the solid. It's free in the gas, so it lacks the solid's stiffness, crowding and neighbouring sites, and a cap that bends round and binds can set a value or a trend. Each molecule is taken as a monomer, though some dimerise, as many of Al's do. The entropies and rates are those of two free molecules, so they don't give a chance of sticking to a surface. The reaction was listed by rule, so the same pair may react faster in another way, and its molecules may never have been made. A complex may be held by a cap, and needn't be the lowest. Formulas show which atoms were joined at the start, and no multiple bonds.", "method": {"program": "PySCF 2.15.1, in Gaussian basis sets with density fitting. Elements beyond Kr have scalar-relativistic core potentials, and lighter ones no relativity.", "search": "The learned potential OrbMol-v2 searched each molecule's shapes, conformers and spins. It sought the path from random guesses with the bonds half made, and by drawing the free molecules together, and followed each saddle down on both sides. Isomers of one complex are taken to interconvert freely.", "structures": "The lowest few forms of each molecule and the lowest path's saddles were relaxed in ωB97X-D3(BJ), in def2-TZVP with def2-SVP on C and H. So were that path's intermediates, and the reactants' complex and the deepest one where the potential binds them by over 34 kJ/mol, in one whole spin. That functional also gave the harmonic vibrations (by finite differences), the dipoles, the Mayer bond orders and the Hirshfeld charges, whose free atoms are spherical, spin-restricted Hartree–Fock ones.", "energies": "Single points on those structures in def2-TZVPD, with no counterpoise correction. ωB97M-V is the main method, and each molecule has the spin that is lowest in it. Open shells are unrestricted, and so is a singlet saddle, pair's complex or molecule with a partly filled d shell, where ωB97X-D3(BJ) finds that lower. Those states were tested for stability only in that functional, from which the others start. The d⁰ molecules of Cr, Ru and Os were tested too, unless a doubt says otherwise, but are taken as open shells only where all four functionals prefer that by 8 kJ/mol or more, since exact exchange favours it. Other singlet molecules are restricted and untested. r²SCAN has no exact exchange, and usually puts barriers too low. Spin–orbit coupling is left out, but for the levels of free O, OH and halogen atoms, which are from separate first-order PBE0 runs in our DFT code.", "thermal_terms": "Ideal gases at 1 bar, of rigid rotors with unscaled harmonic vibrations, each in one conformer. The entropy of modes under about 100 cm⁻¹ is damped by Grimme's formula. All the methods share these terms."}, "known_errors": ["Against measurements on small molecules, ωB97M-V missed three of our five marks. Its reaction enthalpies are off by 7 kJ/mol on average (8%) in 27 cases with no transition metal, which passed, and by 20 (24%) in 14 with one, which missed. Its 16 rates of abstraction are off threefold on average, which passed. Its 12 other rates are off twentyfold, and their changes between like cases by 106%, which missed. The worst are its only two of transition metals: Ti(NMe2)4 with NH3 is ten million times too slow, for no known reason, and Fe(CO)4 with H2, which changes spin, 20,000 times too fast. Its 20 activation energies are off by 7 kJ/mol (42%), which missed. In that order CCSD(T), which lacks that Ti case, is off by 6%, 16%, elevenfold, eightfold and 21%. Four more cases have no calculated rate. Nearly all the rates are of silanes and germanes, and none is of Mo, W, Ru, Rh or Ir, nor of an exchange between centres, a silylation, an addition to an oxo or a transfer of O.", "In 47 random cases with a rate, most of them small, a separate search from other random starts gave one over ten times higher in 1 (2%), by 300,000 times, and over ten times lower in 2.", "DFT refines only the potential's lowest saddle for a stage, unless that fails. ", "No site's model was checked against a measurement on a surface. So a small difference between two sites may be chance."], "molecules": {"Al(CH3CH(CH3)O)(CH3)2": {"spin": "singlet", "reacting_bonds": ["Al–O 1.70 Å, order 1.14"], "charges_e": ["Al +0.61"], "dipole_D": 0.99, "symmetry_number": 1}, "SiH(OSiH3)3": {"spin": "singlet", "reacting_bonds": ["Si–H 1.47 Å, order 0.97"], "charges_e": ["Si +0.56"], "dipole_D": 0.9, "symmetry_number": 3}, "AlH(CH3)2": {"spin": "singlet", "reacting_bonds": ["Al–H 1.59 Å, order 0.94"], "charges_e": ["Al +0.55"], "dipole_D": 0.75, "symmetry_number": 2}, "Si(OSiH3)3(OCH(CH3)2)": {"spin": "singlet", "reacting_bonds": ["Si–O 1.62 Å, order 1.22"], "charges_e": ["Si +0.60"], "dipole_D": 1.75, "symmetry_number": 1}}, "reaction_enthalpy_at_298_K_kJ_mol": {"ωB97M-V": 16.7, "PW6B95-D3(BJ)": 20.3, "PBE0-D3(BJ)": 18.1, "r²SCAN-D4": 18.6, "range": "3.6 kJ/mol, 20% of their mean size", "signs": "agree"}, "of_which_zero_point_kJ_mol": -5.3, "reaction_entropy_at_298_K_J_mol_K": -10.8, "ωB97M-V_reaction_free_energy_at_1_bar_kJ_mol": {"100 °C": 21.0, "200 °C": 22.3, "300 °C": 23.6, "400 °C": 24.9}, "paths": [{"whole_spin": "singlet", "tries": 272, "path": "The lowest found, which DFT didn't confirm whole, so it has no rate. A lower one may exist.", "stages": [{"no_saddle_in_DFT": "The potential has one between the reactants' complex and the products' complex. Its run crashed, or ran out of time or memory."}], "lowest_complexes_found": [{"what": "the reactants' complex", "enthalpy_over_the_free_reactants_at_298_K_kJ_mol": {"ωB97M-V": -105.8, "PW6B95-D3(BJ)": -107.7, "PBE0-D3(BJ)": -103.9, "r²SCAN-D4": -103.9, "range": "3.8 kJ/mol, 4% of their mean size", "signs": "agree"}, "entropy_at_298_K_J_mol_K": -233.5, "parting": ["Al–O 1.89 Å, order 0.54", "Si–H 1.48 Å, order 1.00"], "forming": ["Al–H 3.55 Å, order 0.00", "Si–O 1.73 Å, order 0.81"], "other_bonds_between_the_two": ["Al–O 1.82 Å, order 0.71"], "charge_on_the_first_reactants_atoms_e": 0.15}]}], "run_times": ["search over shapes, conformers and spins, with the learned potential OrbMol-v2, 3 runs (10 to 20 atoms): 15 to 73 s each on 4 vCPUs (AMD EPYC).", "ωB97X-D3(BJ) relaxations and vibrations, and single points in four functionals, in PySCF, 2 runs (17 to 20 atoms): 726 to 1,118 s each on 8 vCPUs (AMD EPYC).", "ωB97X-D3(BJ) relaxations and vibrations, and single points in four functionals, in PySCF (10 atoms): 106 s on 4 vCPUs (AMD EPYC).", "search over shapes, conformers and spins, with the learned potential OrbMol-v2 (27 atoms): 177 s on 16 vCPUs (AMD EPYC).", "ωB97X-D3(BJ) relaxations and vibrations, and single points in four functionals, in PySCF (27 atoms): 3,395 s on 16 vCPUs (AMD EPYC).", "search for a reaction's path, with the learned potential OrbMol-v2, 2 runs (37 atoms): 2,982 to 3,548 s each on 16 vCPUs (AMD EPYC).", "a saddle search in PySCF, with no result as it passed its time limit: 60,004 s on 32 vCPUs (Intel Xeon).", "a saddle search in PySCF, with no result as it passed its time limit: 60,004 s on 60 vCPUs (AMD EPYC).", "ωB97X-D3(BJ) relaxation of a complex, its vibrations, and single points in four functionals, in PySCF (37 atoms): 5,400 s on 32 vCPUs (AMD EPYC)."]}